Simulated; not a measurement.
{"material": "Fm-3m ZrO₂(110) on R-3c RhF₃(10-14)", "family": "junctions of semiconductors and insulators", "design": {"substrate": "RhF3", "film": "ZrO2 Fm-3m", "fit": 1}, "method": "One abrupt interface between two stoichiometric slabs in vacuum, at 0 K, with the film strained to the substrate. Indices are on the axes of each space group's standard setting. Each crystal was relaxed beforehand in r²SCAN+rVV10 in VASP. The learned potential PET-MAD ranked its faces and endings, and with D3 chose the arrangement, and but for magnetic metals and some other magnets set the film's thinning and inner displacements and each slab's far face, which DFT holds as they are. r²SCAN+rVV10 in our DFT code (PAW, 480 eV, dipole correction) relaxed up to 6 Å on each side of the interface, and the same atoms of each slab alone, for up to three pairs of endings. The values are those of the pair with the highest work of separation less the cost of its two cuts, which is the potential's less what the bare slabs gain in DFT. Band edges are those of the unstrained bulk crystals in HSE06, plus any spin–orbit shift from r²SCAN in VASP, lined up by the atoms' potentials in each slab's middle, and followed to the interface along any field there.", "check_against_measurements": {"summary": "The valence offsets were compared with published measurements on 103 pairs, whatever face was measured, and the conduction offsets on 40, many of them derived from measured gaps. They were 0.91 and 0.93 eV off (root mean square). Half of the valence offsets were within 0.38 eV, but 19 missed by over 1 eV, and the worst by 3.9 eV. Sorted afterwards, those with a face that is said to be made neutral by a partly filled plane, or with a warning of a field, did no better than predicting no change, and those with a gap of over 6 eV were about 1.2 eV off. The work and the dipole are unchecked. About a fifth of the library was added after this comparison: most of its magnets, ordered alloys and semimetals, every crystal of over 24 atoms, and those with Pr, Nd or a noble gas.", "properties": {"valence offset": {"bar": "missed, with a mean error in a change of 0.92 eV, against a bar of 0.35 and 1.76 for predicting no change", "least_change_taken_as_resolved": "0.95 eV"}, "conduction offset": {"bar": "missed, with a mean error in a change of 0.70 eV, against a bar of 0.35 and 1.42 for predicting no change", "least_change_taken_as_resolved": "0.95 eV"}}}, "known_limit": "Our DFT code often warns that a k-mesh, which is shifted off Γ, lacks the crystal's symmetry. For 107 bulk crystals with that warning, the HSE06 gaps were within 0.1 eV of VASP's. Its effect on the slabs is untested.", "warnings": ["Nothing tests how far the two crystals would react in time, or whether this interface could be grown. Other faces, endings or oxygen contents can give very different values."], "substrate": {"formula": "RhF3", "space_group": "R-3c", "lattice_lengths_A": [4.837, 4.837, 13.542], "face": "(10-14)", "cells_in_the_ending": 1, "outer_planes_before_relaxing": "F₂, Rh₂F₂ at 0.9 Å, F₂ at 1.7 Å, F₂ at 2.6 Å", "on_the_relaxed_bare_face": "each element's outermost atom lies at a depth of 0.0 Å for F and 1.0 Å for Rh", "hse06_gap_eV": 3.2, "r2scan_rvv10_gap_without_spin_orbit_coupling_eV": 1.43, "spin_orbit_coupling_included": true, "bare_ionisation_energy_eV": 8.88, "bare_electron_affinity_eV": 5.67}, "film": {"formula": "ZrO2", "space_group": "Fm-3m", "lattice_lengths_A": [5.081, 5.081, 5.081], "face": "(110)", "cells_in_the_ending": 1, "outer_planes_before_relaxing": "ZrO₂, ZrO₂ at 1.8 Å", "on_the_relaxed_bare_face": "each element's outermost atom lies at a depth of 0.0 Å for O and 0.2 Å for Zr", "note": "The lattice lengths are the unstrained crystal's, and the bare levels the strained film's.", "hse06_gap_eV": 5.0, "r2scan_rvv10_gap_without_spin_orbit_coupling_eV": 3.89, "spin_orbit_coupling_included": true, "bare_ionisation_energy_eV": 6.21, "bare_electron_affinity_eV": 1.21}, "fit": "2 cells of ZrO₂(110) on 1 of RhF₃(10-14), with [001] along [1-210], in 34.7 Å² and 138 atoms; the film is strained by −0.1% and −4.8% in the plane and +1.3% along its normal", "values": {"valence_offset_eV": -0.16, "conduction_offset_eV": 1.63, "work_of_separation_J_per_m2": 3.17, "shortest_distance_across_A": 2.02, "interface_dipole_eV": -2.83, "alignment": "straddling (type I), with the lower conduction edge in RhF₃ and the higher valence edge in RhF₃"}, "standard_errors": {}, "definitions": {"valence_offset_eV": "The film's valence edge less the substrate's.", "conduction_offset_eV": "The film's conduction edge less the substrate's.", "work_of_separation_J_per_m2": "The energy to part the interface into two relaxed slabs, with the film still strained.", "shortest_distance_across_A": "The shortest distance between an atom of the substrate and one of the film.", "interface_dipole_eV": "How far joining raises the film's levels against the substrate's, from where a common vacuum level puts them."}, "search": ["the learned potential PET-MAD, with D3's dispersion, relaxed 30 placings of 3 pairs of endings, and has a work of separation of 3.13 J/m² for this one", "RhF₃ ends, before relaxing and in one cell of its face, in F₂, Rh₂F₂ at 0.9 Å, F₂ at 1.7 Å, F₂ at 2.6 Å", "ZrO₂ ends, before relaxing and in one cell of its face, in ZrO₂, ZrO₂ at 1.8 Å"], "other_endings": [], "bonding": "shortest distance across 2.02 Å (Zr–F, the film's atom first); contacts within 1.17 times their covalent radii and 0.7 Å of both atoms' shortest: Zr–F 8.6 per nm² at 2.02–2.70 Å, O–Rh 5.8 per nm² at 2.04 Å", "structure": {"cell_A": [[4.837, 0.0, 0.0], [0.0, 7.181, 0.0], [0.0, 0.0, 56.0]], "symbols": "F F Rh Rh F F F F F F Rh Rh F F F F F F Rh Rh F F F F F F Rh Rh F F F F F F Rh Rh F F F F F F Rh Rh F F F F F F Rh Rh F F F F F F Rh Rh F F F F F F Rh Rh F F F F Zr O O Zr O O Zr O O Zr O O Zr O O Zr O O Zr O O Zr O O Zr O O Zr O O Zr O O Zr O O Zr O O Zr O O Zr O O Zr O O Zr O O Zr O O Zr O O Zr O O Zr O O Zr O O", "substrate_atoms": 72, "positions_from_the_learned_potential_A": [[1.37, 6.93, 6.62], [3.46, 3.34, 6.62], [4.83, 2.69, 7.72], [0.01, 6.28, 7.72], [0.84, 4.48, 7.62], [3.99, 0.89, 7.62], [3.21, 5.52, 8.63], [1.62, 1.93, 8.63], [4.05, 3.05, 9.49], [0.78, 6.64, 9.49], [2.41, 5.91, 10.38], [2.42, 2.32, 10.38], [3.25, 0.53, 10.36], [1.58, 4.12, 10.37], [0.8, 1.61, 11.26], [4.04, 5.21, 11.26], [1.63, 6.32, 12.16], [3.21, 2.73, 12.16], [0.0, 2.0, 13.03], [0.0, 5.59, 13.03], [0.84, 3.79, 13.03], [4.0, 0.2, 13.03], [3.21, 4.86, 13.89], [1.63, 1.27, 13.89], [4.05, 2.39, 14.8], [0.79, 5.98, 14.8], [2.42, 5.25, 15.66], [2.42, 1.66, 15.66], [3.25, 7.05, 15.66], [1.58, 3.46, 15.66], [0.79, 0.93, 16.52], [4.05, 4.52, 16.52], [1.63, 5.65, 17.43], [3.21, 2.06, 17.43], [0.0, 1.33, 18.29], [0.0, 4.92, 18.29], [0.84, 3.13, 18.29], [4.0, 6.72, 18.29], [3.21, 4.19, 19.15], [1.63, 0.6, 19.15], [4.05, 1.73, 20.06], [0.79, 5.32, 20.06], [2.42, 4.59, 20.92], [2.42, 1.0, 20.92], [3.25, 6.38, 20.92], [1.58, 2.79, 20.92], [0.79, 0.27, 21.79], [4.05, 3.86, 21.79], [1.63, 4.99, 22.7], [3.21, 1.39, 22.7], [0.0, 0.67, 23.56], [0.0, 4.26, 23.56], [0.84, 2.46, 23.56], [4.0, 6.05, 23.56], [3.21, 3.53, 24.42], [1.63, 7.12, 24.42], [4.02, 1.05, 25.33], [0.82, 4.63, 25.33], [2.45, 3.92, 26.19], [2.39, 0.33, 26.19], [3.24, 5.72, 26.22], [1.59, 2.13, 26.22], [0.72, 6.83, 27.03], [4.12, 3.23, 27.03], [1.73, 4.31, 28.0], [3.11, 0.72, 28.0], [4.73, 7.17, 28.85], [0.11, 3.58, 28.85], [0.88, 1.75, 28.98], [3.96, 5.34, 28.95], [3.31, 2.69, 29.43], [1.53, 6.29, 29.42], [2.4, 5.88, 49.14], [3.59, 0.49, 49.38], [1.22, 0.49, 49.38], [4.82, 0.49, 47.67], [1.18, 5.88, 47.52], [3.6, 5.88, 47.52], [2.4, 5.88, 45.64], [3.63, 0.49, 45.71], [1.2, 0.49, 45.71], [4.82, 0.49, 43.9], [1.2, 5.88, 43.9], [3.61, 5.88, 43.9], [2.4, 5.88, 42.08], [3.62, 0.49, 42.08], [1.19, 0.49, 42.08], [4.82, 0.49, 40.26], [1.2, 5.88, 40.26], [3.61, 5.88, 40.26], [2.4, 5.88, 38.44], [3.62, 0.49, 38.44], [1.19, 0.49, 38.44], [4.82, 0.49, 36.62], [1.2, 5.88, 36.62], [3.61, 5.88, 36.62], [2.41, 5.85, 34.81], [3.61, 0.54, 34.92], [1.2, 0.42, 34.68], [0.03, 0.45, 32.95], [1.21, 5.62, 32.85], [3.59, 6.07, 33.03], [2.44, 5.84, 31.17], [3.81, 0.21, 30.66], [1.45, 0.52, 31.52], [2.4, 2.29, 49.14], [3.59, 4.08, 49.38], [1.22, 4.08, 49.38], [4.82, 4.08, 47.67], [1.18, 2.29, 47.52], [3.6, 2.28, 47.52], [2.4, 2.29, 45.64], [3.63, 4.08, 45.71], [1.2, 4.08, 45.71], [4.82, 4.08, 43.9], [1.2, 2.29, 43.9], [3.61, 2.29, 43.9], [2.4, 2.29, 42.08], [3.62, 4.08, 42.08], [1.19, 4.08, 42.08], [4.82, 4.08, 40.26], [1.2, 2.29, 40.26], [3.61, 2.29, 40.26], [2.4, 2.29, 38.44], [3.62, 4.08, 38.44], [1.19, 4.08, 38.44], [4.82, 4.08, 36.62], [1.2, 2.29, 36.62], [3.61, 2.29, 36.62], [2.4, 2.26, 34.81], [3.61, 4.01, 34.68], [1.2, 4.12, 34.92], [4.78, 4.04, 32.96], [1.23, 2.49, 33.02], [3.6, 2.03, 32.85], [2.37, 2.26, 31.17], [3.39, 4.11, 31.51], [1.03, 3.83, 30.65]], "relaxed_positions_A": [[1.37, 6.93, 6.62], [3.46, 3.34, 6.62], [4.83, 2.69, 7.72], [0.01, 6.28, 7.72], [0.84, 4.48, 7.62], [3.99, 0.89, 7.62], [3.21, 5.52, 8.63], [1.62, 1.93, 8.63], [4.05, 3.05, 9.49], [0.78, 6.64, 9.49], [2.41, 5.91, 10.38], [2.42, 2.32, 10.38], [3.25, 0.53, 10.36], [1.58, 4.12, 10.37], [0.8, 1.61, 11.26], [4.04, 5.21, 11.26], [1.63, 6.32, 12.16], [3.21, 2.73, 12.16], [0.0, 2.0, 13.03], [0.0, 5.59, 13.03], [0.84, 3.79, 13.03], [4.0, 0.2, 13.03], [3.21, 4.86, 13.89], [1.63, 1.27, 13.89], [4.05, 2.39, 14.8], [0.79, 5.98, 14.8], [2.42, 5.25, 15.66], [2.42, 1.66, 15.66], [3.25, 7.05, 15.66], [1.58, 3.46, 15.66], [0.79, 0.93, 16.52], [4.05, 4.52, 16.52], [1.63, 5.65, 17.43], [3.21, 2.06, 17.43], [0.0, 1.33, 18.29], [0.0, 4.92, 18.29], [0.84, 3.13, 18.29], [4.0, 6.72, 18.29], [3.21, 4.19, 19.15], [1.63, 0.6, 19.15], [4.05, 1.73, 20.06], [0.79, 5.32, 20.06], [2.42, 4.59, 20.92], [2.42, 1.0, 20.92], [3.25, 6.38, 20.92], [1.58, 2.79, 20.92], [0.79, 0.27, 21.79], [4.05, 3.86, 21.79], [1.63, 4.99, 22.7], [3.21, 1.39, 22.7], [0.0, 0.67, 23.56], [0.0, 4.26, 23.56], [0.84, 2.46, 23.56], [4.0, 6.05, 23.56], [3.21, 3.53, 24.42], [1.63, 7.12, 24.42], [4.02, 1.05, 25.32], [0.82, 4.64, 25.33], [2.45, 3.92, 26.19], [2.38, 0.33, 26.19], [3.25, 5.72, 26.21], [1.59, 2.13, 26.21], [0.72, 6.83, 27.03], [4.12, 3.24, 27.03], [1.74, 4.31, 27.99], [3.1, 0.72, 27.99], [4.72, 7.18, 28.84], [0.11, 3.59, 28.84], [0.88, 1.75, 28.94], [3.95, 5.34, 28.93], [3.31, 2.68, 29.4], [1.53, 6.28, 29.4], [2.4, 5.89, 49.11], [3.6, 0.5, 49.35], [1.22, 0.5, 49.36], [4.82, 0.5, 47.65], [1.19, 5.89, 47.5], [3.61, 5.88, 47.49], [2.41, 5.89, 45.62], [3.63, 0.5, 45.69], [1.21, 0.5, 45.68], [4.82, 0.5, 43.87], [1.2, 5.89, 43.87], [3.61, 5.89, 43.87], [2.41, 5.89, 42.05], [3.62, 0.5, 42.05], [1.19, 0.5, 42.05], [4.82, 0.5, 40.23], [1.2, 5.89, 40.23], [3.61, 5.89, 40.23], [2.41, 5.89, 38.41], [3.62, 0.5, 38.42], [1.19, 0.5, 38.41], [4.82, 0.5, 36.6], [1.2, 5.89, 36.6], [3.61, 5.89, 36.6], [2.41, 5.86, 34.77], [3.62, 0.55, 34.88], [1.2, 0.43, 34.65], [0.04, 0.47, 32.9], [1.22, 5.64, 32.81], [3.6, 6.08, 33.01], [2.46, 5.87, 31.14], [3.83, 0.21, 30.66], [1.45, 0.54, 31.47], [2.4, 2.29, 49.11], [3.6, 4.09, 49.35], [1.22, 4.09, 49.36], [4.82, 4.09, 47.65], [1.19, 2.29, 47.5], [3.61, 2.29, 47.49], [2.41, 2.3, 45.62], [3.63, 4.09, 45.69], [1.21, 4.09, 45.68], [4.82, 4.09, 43.87], [1.2, 2.3, 43.87], [3.61, 2.3, 43.87], [2.41, 2.3, 42.05], [3.62, 4.09, 42.05], [1.19, 4.09, 42.05], [4.82, 4.09, 40.23], [1.2, 2.3, 40.23], [3.61, 2.3, 40.23], [2.41, 2.3, 38.41], [3.62, 4.09, 38.42], [1.19, 4.09, 38.41], [4.82, 4.09, 36.6], [1.2, 2.3, 36.6], [3.61, 2.3, 36.6], [2.4, 2.27, 34.77], [3.61, 4.02, 34.65], [1.19, 4.14, 34.88], [4.77, 4.06, 32.91], [1.22, 2.49, 33.0], [3.6, 2.05, 32.81], [2.36, 2.29, 31.14], [3.38, 4.13, 31.47], [1.0, 3.82, 30.66]], "largest_force_eV_per_A": 0.077}, "notes_on_the_results": {"warnings": ["In the slab of ZrO₂, the elements' potentials have shifted from the bulk's by amounts that differ by 0.36 eV, and their mean places its edges."]}, "run_times": ["structure search with the learned potential PET-MAD and D3 (138 atoms): 448 s on 16 vCPUs (AMD EPYC).", "r²SCAN+rVV10 potentials and edges of a bulk crystal in our DFT code, 2 runs (3 to 8 atoms): 3 to 4 s each on 16 vCPUs (AMD EPYC).", "HSE06 band edges of a bulk crystal in our DFT code, 2 runs (3 to 8 atoms): 6 to 7 s each on 16 vCPUs (AMD EPYC, Intel Xeon).", "r²SCAN+rVV10 relaxation of a slab in our DFT code, 3 runs (66 to 138 atoms): 46 to 458 s each on 16 vCPUs (AMD EPYC).", "r²SCAN+rVV10 single point of a slab in our DFT code, 3 runs (66 to 138 atoms): 53 to 291 s each on 16 vCPUs (AMD EPYC)."]}